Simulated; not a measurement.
{"series": "Reactions of VOCl3 in the gas: exchange at V–Cl", "what_changes": "the other molecule", "about": "These values are gathered from the members' own records, and the series may have further members that aren't given here. A pair of members is compared in the methods that have both. The methods disagree on it if two put it in opposite orders, each by more than any stated margin, and it's otherwise too close to tell if one is within that margin. Signs are counted likewise. A percentage is null where the mean size is within the margin. Agreement between methods doesn't show that they're right.", "quantities": [{"quantity": "the reaction's enthalpy at 298 K, in kJ/mol", "methods_and_checks": ["Single points in def2-TZVPD in PySCF, on ωB97X-D3(BJ) structures (or in a few cases ωB97X-V's) that the learned potential OrbMol-v2 proposed, with harmonic thermal terms. Each is one reaction of free molecules in the gas, which was listed by rule, and the pair may react faster in another way. Against measurements on small molecules, ωB97M-V missed three of our five marks. Its reaction enthalpies are off by 7 kJ/mol on average (8%) in 27 cases with no transition metal, which passed, and by 20 (24%) in 14 with one, which missed. Its 16 rates of abstraction are off threefold on average, which passed. Its 12 other rates are off twentyfold, and their changes between like cases by 106%, which missed. The worst are its only two of transition metals: Ti(NMe2)4 with NH3 is ten million times too slow, for no known reason, and Fe(CO)4 with H2, which changes spin, 20,000 times too fast. Its 20 activation energies are off by 7 kJ/mol (42%), which missed. In that order CCSD(T), which lacks that Ti case, is off by 6%, 16%, elevenfold, eightfold and 21%. Four more cases have no calculated rate. Nearly all the rates are of silanes and germanes, and none is of Mo, W, Ru, Rh or Ir, nor of an exchange between centres, a silylation, an addition to an oxo or a transfer of O."], "members": [{"member": "VOCl3 + (CH3)2NNH2 → VO(CH3N(CH3)NH)Cl2 + HCl", "note": "Its own record has doubts.", "ωB97M-V": -41.3, "PW6B95-D3(BJ)": -34.6, "PBE0-D3(BJ)": -33.7, "r²SCAN-D4": -30.3}, {"member": "VOCl3 + (CH3)3CNH2 → VO((CH3)3CNH)Cl2 + HCl", "ωB97M-V": -8.6, "PW6B95-D3(BJ)": -4.4, "PBE0-D3(BJ)": -5.0, "r²SCAN-D4": 0.6}, {"member": "VOCl3 + Al(C2H5)3 → VO(C2H5)Cl2 + Al(C2H5)2Cl", "note": "Its own record has doubts.", "ωB97M-V": -80.6, "PW6B95-D3(BJ)": -73.0, "PBE0-D3(BJ)": -70.6, "r²SCAN-D4": -63.6}, {"member": "VOCl3 + Al(CH3)3 → VO(CH3)Cl2 + Al(CH3)2Cl", "note": "Its own record has doubts.", "ωB97M-V": -61.4, "PW6B95-D3(BJ)": -52.2, "PBE0-D3(BJ)": -50.6, "r²SCAN-D4": -43.0}, {"member": "VOCl3 + Al(N(CH3)2)3 → VO(N(CH3)2)Cl2 + Al(N(CH3)2)2Cl", "note": "Its own record has doubts.", "ωB97M-V": -103.8, "PW6B95-D3(BJ)": -100.0, "PBE0-D3(BJ)": -103.2, "r²SCAN-D4": -100.0}, {"member": "VOCl3 + AlH(CH3)2 → VH(O)Cl2 + Al(CH3)2Cl", "ωB97M-V": -53.2, "PW6B95-D3(BJ)": -38.5, "PBE0-D3(BJ)": -36.9, "r²SCAN-D4": -25.5}, {"member": "VOCl3 + AlH3 → VH(O)Cl2 + AlH2Cl", "note": "Its own record has doubts.", "ωB97M-V": -43.9, "PW6B95-D3(BJ)": -29.5, "PBE0-D3(BJ)": -27.4, "r²SCAN-D4": -16.5}, {"member": "VOCl3 + AlI3 → VOCl2I + AlClI2", "ωB97M-V": -7.3, "PW6B95-D3(BJ)": -9.8, "PBE0-D3(BJ)": -7.3, "r²SCAN-D4": -10.0}, {"member": "VOCl3 + BH3 → VH(O)Cl2 + BH2Cl", "note": "Its own record has doubts.", "ωB97M-V": 20.4, "PW6B95-D3(BJ)": 32.2, "PBE0-D3(BJ)": 32.9, "r²SCAN-D4": 47.6}, {"member": "VOCl3 + CH3CH(CH3)OH → VO(CH3CH(CH3)O)Cl2 + HCl", "ωB97M-V": -30.9, "PW6B95-D3(BJ)": -26.5, "PBE0-D3(BJ)": -26.4, "r²SCAN-D4": -30.5}, {"member": "VOCl3 + CH3OH → VO(CH3O)Cl2 + HCl", "ωB97M-V": -25.1, "PW6B95-D3(BJ)": -20.1, "PBE0-D3(BJ)": -20.3, "r²SCAN-D4": -25.5}, {"member": "VOCl3 + H2O2 → VO(OOH)Cl2 + HCl", "ωB97M-V": -9.2, "PW6B95-D3(BJ)": -3.3, "PBE0-D3(BJ)": -3.4, "r²SCAN-D4": -16.9}, {"member": "VOCl3 + HCOOH → VO(HCOO)Cl2 + HCl", "ωB97M-V": 19.9, "PW6B95-D3(BJ)": 24.3, "PBE0-D3(BJ)": 27.7, "r²SCAN-D4": 18.8}, {"member": "VOCl3 + HI → VOCl2I + HCl", "ωB97M-V": 4.7, "PW6B95-D3(BJ)": -1.8, "PBE0-D3(BJ)": -1.7, "r²SCAN-D4": 1.8}, {"member": "VOCl3 + HN(CH3)2 → VO(N(CH3)2)Cl2 + HCl", "ωB97M-V": -23.2, "PW6B95-D3(BJ)": -18.0, "PBE0-D3(BJ)": -19.5, "r²SCAN-D4": -17.5}, {"member": "VOCl3 + N2H4 → VO(NH2NH)Cl2 + HCl", "note": "Its own record has doubts.", "ωB97M-V": -22.3, "PW6B95-D3(BJ)": -16.2, "PBE0-D3(BJ)": -16.9, "r²SCAN-D4": -15.2}, {"member": "VOCl3 + Si2Cl6 → VO(SiCl3)Cl2 + SiCl4", "note": "Its own record has doubts.", "ωB97M-V": -3.0, "PW6B95-D3(BJ)": 14.5, "PBE0-D3(BJ)": 21.9, "r²SCAN-D4": 36.0}, {"member": "VOCl3 + Si2H6 → VH(O)Cl2 + SiH3SiH2Cl", "ωB97M-V": 33.4, "PW6B95-D3(BJ)": 48.6, "PBE0-D3(BJ)": 50.0, "r²SCAN-D4": 65.0}, {"member": "VOCl3 + Si2H6 → VO(SiH3)Cl2 + SiH3Cl", "note": "Its own record has doubts.", "ωB97M-V": -7.1, "PW6B95-D3(BJ)": 12.0, "PBE0-D3(BJ)": 20.6, "r²SCAN-D4": 39.6}, {"member": "VOCl3 + SiH(CH3)3 → VH(O)Cl2 + SiCl(CH3)3", "ωB97M-V": 3.3, "PW6B95-D3(BJ)": 20.4, "PBE0-D3(BJ)": 20.6, "r²SCAN-D4": 34.5}, {"member": "VOCl3 + SiH2Cl2 → VH(O)Cl2 + SiHCl3", "ωB97M-V": 24.4, "PW6B95-D3(BJ)": 40.4, "PBE0-D3(BJ)": 41.3, "r²SCAN-D4": 54.4}, {"member": "VOCl3 + SiH2Cl2 → VO(SiHCl2)Cl2 + HCl", "note": "Its own record has doubts.", "ωB97M-V": 88.3, "PW6B95-D3(BJ)": 99.3, "PBE0-D3(BJ)": 99.0, "r²SCAN-D4": 124.7}, {"member": "VOCl3 + SiH2I2 → VOCl2I + SiH2ClI", "ωB97M-V": -10.8, "PW6B95-D3(BJ)": -13.8, "PBE0-D3(BJ)": -10.8, "r²SCAN-D4": -12.3}, {"member": "VOCl3 + SiH3N(CH3)2 → VO(N(CH3)2)Cl2 + SiH3Cl", "ωB97M-V": -62.7, "PW6B95-D3(BJ)": -60.2, "PBE0-D3(BJ)": -61.6, "r²SCAN-D4": -59.8}, {"member": "VOCl3 + SiH4 → VO(SiH3)Cl2 + HCl", "note": "Its own record has doubts.", "ωB97M-V": 85.7, "PW6B95-D3(BJ)": 98.9, "PBE0-D3(BJ)": 98.4, "r²SCAN-D4": 125.1}, {"member": "VOCl3 + SiHCl3 → VO(SiCl3)Cl2 + HCl", "note": "Its own record has doubts.", "ωB97M-V": 92.0, "PW6B95-D3(BJ)": 101.6, "PBE0-D3(BJ)": 100.8, "r²SCAN-D4": 125.3}, {"member": "VOCl3 + Zn(C2H5)2 → VO(C2H5)Cl2 + Zn(C2H5)Cl", "ωB97M-V": -68.1, "PW6B95-D3(BJ)": -60.8, "PBE0-D3(BJ)": -58.8, "r²SCAN-D4": -49.0}], "agreement": {"margin": 4.0, "all methods": {"on_each_member's_sign": {"agree": 21, "disagree": 1, "too_close_to_tell": 5}, "on_each_pair's_order": {"agree": 306, "disagree": 13, "too_close_to_tell": 32}}, "PW6B95-D3(BJ) against ωB97M-V": {"on_each_member's_sign": {"agree": 22, "disagree": 1, "too_close_to_tell": 4}, "on_each_pair's_order": {"agree": 320, "disagree": 2, "too_close_to_tell": 29}, "mean_difference": 8.14, "mean_absolute_difference_as_percent_of_the_mean_size": 23.6, "mean_absolute_difference_in_changes_between_members_as_percent_of_their_mean_size": 13.6}, "PBE0-D3(BJ) against ωB97M-V": {"on_each_member's_sign": {"agree": 22, "disagree": 1, "too_close_to_tell": 4}, "on_each_pair's_order": {"agree": 320, "disagree": 2, "too_close_to_tell": 29}, "mean_difference": 9.24, "mean_absolute_difference_as_percent_of_the_mean_size": 25.4, "mean_absolute_difference_in_changes_between_members_as_percent_of_their_mean_size": 16.1}, "r²SCAN-D4 against ωB97M-V": {"on_each_member's_sign": {"agree": 22, "disagree": 1, "too_close_to_tell": 4}, "on_each_pair's_order": {"agree": 307, "disagree": 11, "too_close_to_tell": 33}, "mean_difference": 16.6, "mean_absolute_difference_as_percent_of_the_mean_size": 46.5, "mean_absolute_difference_in_changes_between_members_as_percent_of_their_mean_size": 34.1}}}, {"quantity": "the enthalpy of the fastest path's highest saddle over the free reactants at 298 K, in kJ/mol", "methods_and_checks": ["Single points in def2-TZVPD in PySCF, on ωB97X-D3(BJ) structures (or in a few cases ωB97X-V's) that the learned potential OrbMol-v2 proposed, with harmonic thermal terms. Each is one reaction of free molecules in the gas, which was listed by rule, and the pair may react faster in another way. Against measurements on small molecules, ωB97M-V missed three of our five marks. Its reaction enthalpies are off by 7 kJ/mol on average (8%) in 27 cases with no transition metal, which passed, and by 20 (24%) in 14 with one, which missed. Its 16 rates of abstraction are off threefold on average, which passed. Its 12 other rates are off twentyfold, and their changes between like cases by 106%, which missed. The worst are its only two of transition metals: Ti(NMe2)4 with NH3 is ten million times too slow, for no known reason, and Fe(CO)4 with H2, which changes spin, 20,000 times too fast. Its 20 activation energies are off by 7 kJ/mol (42%), which missed. In that order CCSD(T), which lacks that Ti case, is off by 6%, 16%, elevenfold, eightfold and 21%. Four more cases have no calculated rate. Nearly all the rates are of silanes and germanes, and none is of Mo, W, Ru, Rh or Ir, nor of an exchange between centres, a silylation, an addition to an oxo or a transfer of O."], "members": [{"member": "VOCl3 + (CH3)2NNH2 → VO(CH3N(CH3)NH)Cl2 + HCl", "note": "Its own record has doubts.", "ωB97M-V": -13.2, "PW6B95-D3(BJ)": -11.9, "PBE0-D3(BJ)": -20.0, "r²SCAN-D4": -20.7}, {"member": "VOCl3 + (CH3)3CNH2 → VO((CH3)3CNH)Cl2 + HCl", "ωB97M-V": 44.8, "PW6B95-D3(BJ)": 42.9, "PBE0-D3(BJ)": 32.5, "r²SCAN-D4": 30.8}, {"member": "VOCl3 + Al(C2H5)3 → VO(C2H5)Cl2 + Al(C2H5)2Cl", "note": "Its own record has doubts.", "ωB97M-V": -13.8, "PW6B95-D3(BJ)": -30.9, "PBE0-D3(BJ)": -25.1, "r²SCAN-D4": -35.1}, {"member": "VOCl3 + Al(CH3)3 → VO(CH3)Cl2 + Al(CH3)2Cl", "note": "Its own record has doubts.", "ωB97M-V": -8.3, "PW6B95-D3(BJ)": -23.0, "PBE0-D3(BJ)": -18.8, "r²SCAN-D4": -27.7}, {"member": "VOCl3 + Al(N(CH3)2)3 → VO(N(CH3)2)Cl2 + Al(N(CH3)2)2Cl", "note": "Its own record has doubts.", "ωB97M-V": -44.9, "PW6B95-D3(BJ)": -51.8, "PBE0-D3(BJ)": -45.9, "r²SCAN-D4": -45.2}, {"member": "VOCl3 + AlH3 → VH(O)Cl2 + AlH2Cl", "note": "Its own record has doubts.", "ωB97M-V": -53.7, "PW6B95-D3(BJ)": -59.7, "PBE0-D3(BJ)": -57.1, "r²SCAN-D4": -54.5}, {"member": "VOCl3 + BH3 → VH(O)Cl2 + BH2Cl", "note": "Its own record has doubts.", "ωB97M-V": -9.3, "PW6B95-D3(BJ)": -20.0, "PBE0-D3(BJ)": -25.2, "r²SCAN-D4": -21.8}, {"member": "VOCl3 + CH3CH(CH3)OH → VO(CH3CH(CH3)O)Cl2 + HCl", "ωB97M-V": 28.1, "PW6B95-D3(BJ)": 29.6, "PBE0-D3(BJ)": 21.7, "r²SCAN-D4": 12.8}, {"member": "VOCl3 + CH3OH → VO(CH3O)Cl2 + HCl", "ωB97M-V": 35.3, "PW6B95-D3(BJ)": 37.4, "PBE0-D3(BJ)": 29.5, "r²SCAN-D4": 19.1}, {"member": "VOCl3 + H2O2 → VO(OOH)Cl2 + HCl", "ωB97M-V": 45.5, "PW6B95-D3(BJ)": 47.1, "PBE0-D3(BJ)": 41.5, "r²SCAN-D4": 22.4}, {"member": "VOCl3 + HCOOH → VO(HCOO)Cl2 + HCl", "ωB97M-V": 27.1, "PW6B95-D3(BJ)": 28.7, "PBE0-D3(BJ)": 23.7, "r²SCAN-D4": 15.8}, {"member": "VOCl3 + HI → VOCl2I + HCl", "ωB97M-V": 74.2, "PW6B95-D3(BJ)": 61.4, "PBE0-D3(BJ)": 53.5, "r²SCAN-D4": 53.6}, {"member": "VOCl3 + HN(CH3)2 → VO(N(CH3)2)Cl2 + HCl", "ωB97M-V": 36.0, "PW6B95-D3(BJ)": 38.7, "PBE0-D3(BJ)": 24.7, "r²SCAN-D4": 19.2}, {"member": "VOCl3 + N2H4 → VO(NH2NH)Cl2 + HCl", "note": "Its own record has doubts.", "ωB97M-V": -17.9, "PW6B95-D3(BJ)": -14.4, "PBE0-D3(BJ)": -26.4, "r²SCAN-D4": -27.6}, {"member": "VOCl3 + Si2Cl6 → VO(SiCl3)Cl2 + SiCl4", "note": "Its own record has doubts.", "ωB97M-V": 219.9, "PW6B95-D3(BJ)": 193.5, "PBE0-D3(BJ)": 214.6, "r²SCAN-D4": 226.8}, {"member": "VOCl3 + Si2H6 → VH(O)Cl2 + SiH3SiH2Cl", "ωB97M-V": 95.2, "PW6B95-D3(BJ)": 88.3, "PBE0-D3(BJ)": 86.2, "r²SCAN-D4": 95.2}, {"member": "VOCl3 + Si2H6 → VO(SiH3)Cl2 + SiH3Cl", "note": "Its own record has doubts.", "ωB97M-V": 131.9, "PW6B95-D3(BJ)": 120.7, "PBE0-D3(BJ)": 132.2, "r²SCAN-D4": 148.9}, {"member": "VOCl3 + SiH(CH3)3 → VH(O)Cl2 + SiCl(CH3)3", "ωB97M-V": 69.1, "PW6B95-D3(BJ)": 67.0, "PBE0-D3(BJ)": 62.8, "r²SCAN-D4": 71.1}, {"member": "VOCl3 + SiH2Cl2 → VH(O)Cl2 + SiHCl3", "ωB97M-V": 96.7, "PW6B95-D3(BJ)": 87.1, "PBE0-D3(BJ)": 85.5, "r²SCAN-D4": 92.4}, {"member": "VOCl3 + SiH2Cl2 → VO(SiHCl2)Cl2 + HCl", "note": "Its own record has doubts.", "ωB97M-V": 155.6, "PW6B95-D3(BJ)": 150.8, "PBE0-D3(BJ)": 140.6, "r²SCAN-D4": 154.1}, {"member": "VOCl3 + SiH2I2 → VOCl2I + SiH2ClI", "ωB97M-V": 96.5, "PW6B95-D3(BJ)": 82.5, "PBE0-D3(BJ)": 84.0, "r²SCAN-D4": 93.2}, {"member": "VOCl3 + SiH3N(CH3)2 → VO(N(CH3)2)Cl2 + SiH3Cl", "ωB97M-V": 17.5, "PW6B95-D3(BJ)": 15.2, "PBE0-D3(BJ)": 15.0, "r²SCAN-D4": 18.3}, {"member": "VOCl3 + SiH4 → VO(SiH3)Cl2 + HCl", "note": "Its own record has doubts.", "ωB97M-V": 153.2, "PW6B95-D3(BJ)": 150.2, "PBE0-D3(BJ)": 139.2, "r²SCAN-D4": 152.6}, {"member": "VOCl3 + SiHCl3 → VO(SiCl3)Cl2 + HCl", "note": "Its own record has doubts.", "ωB97M-V": 170.7, "PW6B95-D3(BJ)": 162.9, "PBE0-D3(BJ)": 152.6, "r²SCAN-D4": 163.6}, {"member": "VOCl3 + Zn(C2H5)2 → VO(C2H5)Cl2 + Zn(C2H5)Cl", "ωB97M-V": 14.1, "PW6B95-D3(BJ)": 4.1, "PBE0-D3(BJ)": 9.0, "r²SCAN-D4": 3.0}], "agreement": {"margin": 4.0, "all methods": {"on_each_member's_sign": {"agree": 24, "disagree": 0, "too_close_to_tell": 1}, "on_each_pair's_order": {"agree": 271, "disagree": 8, "too_close_to_tell": 21}}, "PW6B95-D3(BJ) against ωB97M-V": {"on_each_member's_sign": {"agree": 25, "disagree": 0}, "on_each_pair's_order": {"agree": 283, "disagree": 5, "too_close_to_tell": 12}, "mean_difference": -6.16, "mean_absolute_difference_as_percent_of_the_mean_size": 10.9, "mean_absolute_difference_in_changes_between_members_as_percent_of_their_mean_size": 10.3}, "PBE0-D3(BJ) against ωB97M-V": {"on_each_member's_sign": {"agree": 25, "disagree": 0}, "on_each_pair's_order": {"agree": 281, "disagree": 1, "too_close_to_tell": 18}, "mean_difference": -8.8, "mean_absolute_difference_as_percent_of_the_mean_size": 13.2, "mean_absolute_difference_in_changes_between_members_as_percent_of_their_mean_size": 7.7}, "r²SCAN-D4 against ωB97M-V": {"on_each_member's_sign": {"agree": 24, "disagree": 0, "too_close_to_tell": 1}, "on_each_pair's_order": {"agree": 276, "disagree": 4, "too_close_to_tell": 20}, "mean_difference": -7.6, "mean_absolute_difference_as_percent_of_the_mean_size": 14.6, "mean_absolute_difference_in_changes_between_members_as_percent_of_their_mean_size": 13.8}}}]}